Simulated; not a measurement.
{"material": "P-6m2 WC(11-20) on Pnna BiTaO₄(010)", "family": "metals on semiconductors and insulators", "design": {"substrate": "BiTaO4", "film": "WC", "fit": 1}, "method": "One abrupt interface between two stoichiometric slabs in vacuum, at 0 K, with the film strained to the substrate. Indices are on the axes of each space group's standard setting. Each crystal was relaxed beforehand in r²SCAN+rVV10 in VASP. The learned potential PET-MAD ranked its faces and endings, and with D3 chose the arrangement, and but for magnetic metals and some other magnets set the film's thinning and inner displacements and each slab's far face, which DFT holds as they are. r²SCAN+rVV10 in our DFT code (PAW, 480 eV, dipole correction) relaxed up to 6 Å on each side of the interface, and the same atoms of each slab alone, for up to three pairs of endings. The values are those of the pair with the highest work of separation less the cost of its two cuts, which is the potential's less what the bare slabs gain in DFT. Band edges are those of the unstrained bulk crystals in HSE06, plus any spin–orbit shift from r²SCAN in VASP, lined up by the atoms' potentials in each slab's middle, and followed to the interface along any field there.", "check_against_measurements": {"summary": "The barriers were compared with published measurements on 249 pairs, whatever face was measured and with a pair's two barriers related by its measured gap, and were 0.45 eV off for electrons and 0.53 for holes (root mean square), with the largest misses on wide gaps. Their differences between two substrates under one metal beat predicting none, though for electrons only narrowly without the gaps of over 5 eV, but those between two metals on one substrate didn't: they were 0.44 eV off against 0.38, though 70% of those measured at 0.2 eV or more had the right sign. The works were compared with those of 62 pairs, mostly from liquid drops on ceramics or glass and then raised by 28% (the median by which the solid metals' calculated surface energies exceed their liquids' measured surface tensions), and were 0.76 J/m² too high on average, most of all on nitrides, SiC and diamond, and their differences were worse than predicting none (1.04 against 0.54 J/m²). The dipole is unchecked. Where two metals' barriers were calculated to differ by 0.65 eV or more, the measured difference was typically a third of that, so a ranking of metals is the calculation's, and may not hold in real contacts. The 25 electron barriers that were calculated at 0.6 eV or less, with 1.5 eV or more for holes, were 0.5 eV too low on average. About a fifth of the library was added after this comparison: most of its magnets, ordered alloys and semimetals, every crystal of over 24 atoms, and those with Pr, Nd or a noble gas. Eleven electron barriers with those metals, seven of them Cr's, were then 0.77 eV off, or 0.43 without Cr on BN, which was 2.2 eV too low. Three more were stopped unfinished.", "properties": {"electron barrier": {"bar": "missed, with an error in a change of substrate of 0.63 eV, against a bar of 0.40 and 1.31 for predicting no change", "least_change_taken_as_resolved": "0.65 eV"}, "hole barrier": {"bar": "missed, with an error in a change of substrate of 0.80 eV, against a bar of 0.40 and 1.71 for predicting no change", "least_change_taken_as_resolved": "0.8 eV"}}, "failed": {"a barrier's change between two metals on one substrate": "an error of 0.44 eV, against a bar of 0.40 and 0.38 for predicting no change", "work of separation": "an error in a change of 1.04 J/m², against a bar of 0.45 and 0.54 for predicting no change"}}, "known_limit": "Against measurements of liquid metals on crystals with a gap, this method's works of separation did worse than predicting no change. They are those of ideal, clean faces, and can be many times the measured ones, above all on diamond, SiC and nitrides.", "warnings": ["Nothing tests how far the two crystals would react in time, or whether this interface could be grown. Other faces, endings or oxygen contents can give very different values."], "caution": "Some of these results are doubtful; see the notes after them.", "substrate": {"formula": "BiTaO4", "space_group": "Pnna", "lattice_lengths_A": [5.634, 11.756, 4.963], "face": "(010)", "cells_in_the_ending": 1, "outer_planes_before_relaxing": "Bi, O₂ at 1.1 Å, O₂ at 2.3 Å, Ta₂ at 2.9 Å (the cut goes through a plane of Bi₂, and leaves it partly filled, with Bi)", "on_the_relaxed_bare_face": "each element's outermost atom lies at a depth of 0.0 Å for Bi, 0.4 Å for O and 2.2 Å for Ta", "hse06_gap_eV": 4.21, "r2scan_rvv10_gap_without_spin_orbit_coupling_eV": 3.47, "spin_orbit_coupling_included": true, "bare_ionisation_energy_eV": 5.96, "bare_electron_affinity_eV": 1.75}, "film": {"formula": "WC", "space_group": "P-6m2", "lattice_lengths_A": [2.905, 2.905, 2.833], "face": "(11-20)", "cells_in_the_ending": 1, "outer_planes_before_relaxing": "WC, WC at 1.5 Å, WC at 2.9 Å", "on_the_relaxed_bare_face": "each element's outermost atom lies at a depth of 0.0 Å for W and 0.1 Å for C", "note": "The lattice lengths are the unstrained crystal's, and the bare levels the strained film's.", "bare_work_function_eV": 4.74}, "fit": "2 cells of WC(11-20) on 1 of BiTaO₄(010), with [1-100] along [001], in 28.0 Å² and 80 atoms; the film is strained by −0.6% and −1.4% in the plane and +0.6% along its normal", "values": {"electron_barrier_eV": 1.24, "hole_barrier_eV": 2.98, "work_of_separation_J_per_m2": 2.09, "shortest_distance_across_A": 1.88, "interface_dipole_eV": 1.75}, "standard_errors": {}, "definitions": {"electron_barrier_eV": "The substrate's conduction edge less the Fermi level.", "hole_barrier_eV": "The Fermi level less the substrate's valence edge.", "work_of_separation_J_per_m2": "The energy to part the interface into two relaxed slabs, with the film still strained.", "shortest_distance_across_A": "The shortest distance between an atom of the substrate and one of the film.", "interface_dipole_eV": "How far joining raises the film's levels against the substrate's, from where a common vacuum level puts them."}, "search": ["the learned potential PET-MAD, with D3's dispersion, relaxed 32 placings, and has a work of separation of 2.32 J/m² for this one", "BiTaO₄ ends, before relaxing and in one cell of its face, in Bi, O₂ at 1.1 Å, O₂ at 2.3 Å, Ta₂ at 2.9 Å (the cut goes through a plane of Bi₂, and leaves it partly filled, with Bi)", "WC ends, before relaxing and in one cell of its face, in WC, WC at 1.5 Å, WC at 2.9 Å"], "other_endings": [], "bonding": "shortest distance across 1.88 Å (W–O, the film's atom first); contacts within 1.17 times their covalent radii and 0.7 Å of both atoms' shortest: W–O 7.2 per nm² at 1.88–2.13 Å, C–Bi 7.2 per nm² at 2.36–2.45 Å, W–Bi 7.2 per nm² at 2.83–2.98 Å", "structure": {"cell_A": [[4.963, 0.0, 0.0], [0.0, 5.634, 0.0], [0.0, 0.0, 48.0]], "symbols": "Bi O O O O Ta Ta O O O O Bi Bi O O O O Ta Ta O O O O Bi Bi O O O O Ta Ta O O O O Bi Bi O O O O Ta Ta O O O O Bi W C W C W C W C W C W C W C W C W C W C W C W C W C W C W C W C", "substrate_atoms": 48, "positions_from_the_learned_potential_A": [[3.58, 4.12, 7.0], [0.3, 5.0, 7.72], [4.35, 2.3, 7.58], [2.44, 0.7, 8.83], [2.58, 3.68, 8.8], [3.71, 1.94, 9.38], [1.13, 4.87, 9.46], [4.94, 0.69, 10.14], [0.06, 3.45, 10.09], [2.02, 5.13, 11.25], [2.87, 2.34, 11.15], [3.6, 4.23, 12.34], [1.36, 1.41, 12.34], [2.92, 0.49, 13.49], [2.04, 3.31, 13.49], [4.93, 4.84, 14.64], [0.04, 2.02, 14.64], [1.24, 3.58, 15.28], [3.72, 0.76, 15.28], [2.52, 4.84, 15.93], [2.45, 2.02, 15.93], [4.52, 0.49, 17.08], [0.44, 3.31, 17.08], [3.84, 4.23, 18.22], [1.12, 1.41, 18.22], [0.44, 5.14, 19.36], [4.52, 2.33, 19.36], [2.45, 0.79, 20.52], [2.52, 3.61, 20.52], [3.72, 2.05, 21.16], [1.24, 4.87, 21.16], [0.04, 0.79, 21.81], [4.93, 3.61, 21.81], [2.04, 5.14, 22.96], [2.92, 2.33, 22.96], [3.6, 4.23, 24.1], [1.36, 1.41, 24.1], [2.99, 0.55, 25.2], [1.98, 3.37, 25.23], [0.2, 5.14, 26.41], [4.8, 2.36, 26.37], [1.3, 3.58, 27.08], [3.89, 0.81, 26.93], [2.65, 4.82, 27.52], [2.31, 2.0, 27.5], [4.36, 0.82, 28.85], [0.4, 3.62, 29.01], [1.92, 0.63, 29.34], [2.05, 0.77, 41.0], [0.59, 2.18, 40.96], [4.63, 0.77, 39.68], [2.97, 2.18, 39.65], [2.15, 0.77, 38.18], [0.48, 2.18, 38.18], [4.62, 0.77, 36.72], [2.96, 2.18, 36.72], [2.14, 0.77, 35.25], [0.48, 2.18, 35.26], [4.62, 0.77, 33.8], [2.96, 2.19, 33.79], [2.15, 0.77, 32.36], [0.46, 2.18, 32.28], [4.54, 0.78, 30.92], [3.02, 2.2, 30.95], [2.05, 3.59, 41.0], [0.59, 4.99, 40.96], [4.63, 3.59, 39.68], [2.97, 4.99, 39.65], [2.15, 3.59, 38.18], [0.48, 5.0, 38.18], [4.62, 3.59, 36.72], [2.96, 5.0, 36.72], [2.14, 3.59, 35.25], [0.48, 5.0, 35.26], [4.62, 3.59, 33.79], [2.96, 4.99, 33.79], [2.13, 3.59, 32.31], [0.46, 4.99, 32.28], [4.62, 3.59, 30.74], [3.05, 4.95, 30.98]], "relaxed_positions_A": [[3.58, 4.12, 7.0], [0.3, 5.0, 7.72], [4.35, 2.3, 7.58], [2.44, 0.7, 8.83], [2.58, 3.68, 8.8], [3.71, 1.94, 9.38], [1.13, 4.87, 9.46], [4.94, 0.69, 10.14], [0.06, 3.45, 10.09], [2.02, 5.13, 11.25], [2.87, 2.34, 11.15], [3.6, 4.23, 12.34], [1.36, 1.41, 12.34], [2.92, 0.49, 13.49], [2.04, 3.31, 13.49], [4.93, 4.84, 14.64], [0.04, 2.02, 14.64], [1.24, 3.58, 15.28], [3.72, 0.76, 15.28], [2.52, 4.84, 15.93], [2.45, 2.02, 15.93], [4.52, 0.49, 17.08], [0.44, 3.31, 17.08], [3.84, 4.23, 18.22], [1.12, 1.41, 18.22], [0.44, 5.14, 19.36], [4.52, 2.33, 19.36], [2.45, 0.79, 20.52], [2.52, 3.61, 20.52], [3.72, 2.05, 21.16], [1.24, 4.87, 21.16], [0.04, 0.79, 21.81], [4.93, 3.61, 21.81], [2.04, 5.14, 22.96], [2.92, 2.33, 22.96], [3.6, 4.23, 24.1], [1.36, 1.41, 24.1], [2.99, 0.53, 25.17], [1.99, 3.36, 25.22], [0.16, 5.08, 26.38], [4.81, 2.33, 26.35], [1.3, 3.57, 27.07], [3.88, 0.79, 26.94], [2.62, 4.82, 27.51], [2.32, 1.99, 27.49], [4.39, 0.79, 28.81], [0.41, 3.59, 29.03], [1.89, 0.63, 29.43], [1.99, 0.73, 41.02], [0.53, 2.14, 40.97], [4.56, 0.73, 39.69], [2.9, 2.14, 39.67], [2.08, 0.73, 38.19], [0.41, 2.14, 38.19], [4.55, 0.73, 36.73], [2.89, 2.14, 36.73], [2.07, 0.73, 35.28], [0.42, 2.14, 35.28], [4.55, 0.73, 33.83], [2.9, 2.14, 33.82], [2.07, 0.73, 32.4], [0.39, 2.15, 32.32], [4.46, 0.74, 30.93], [2.99, 2.17, 30.99], [1.99, 3.55, 41.02], [0.53, 4.95, 40.97], [4.56, 3.55, 39.69], [2.9, 4.96, 39.67], [2.08, 3.55, 38.19], [0.41, 4.96, 38.19], [4.55, 3.55, 36.73], [2.89, 4.96, 36.73], [2.07, 3.55, 35.27], [0.42, 4.95, 35.28], [4.55, 3.55, 33.81], [2.9, 4.95, 33.82], [2.07, 3.55, 32.32], [0.4, 4.94, 32.32], [4.62, 3.55, 30.75], [3.02, 4.92, 31.01]], "largest_force_eV_per_A": 0.054}, "notes_on_the_results": {"warnings": ["BiTaO₄'s bare levels, and so the dipole, are those of its partly filled plane, and may be far from a real surface's. So may the line-up, where the crystals hardly bond.", "The joined cell has rearranged, moving an atom of Bi in BiTaO₄ by 1.2 Å, and another search could end elsewhere."]}, "run_times": ["structure search with the learned potential PET-MAD and D3 (80 atoms): 167 s on 16 vCPUs (AMD EPYC).", "r²SCAN+rVV10 potentials and edges of a bulk crystal in our DFT code (24 atoms): 6 s on 16 vCPUs (AMD EPYC).", "HSE06 band edges of a bulk crystal in our DFT code (24 atoms): 16 s on 60 vCPUs (AMD EPYC).", "r²SCAN+rVV10 relaxation of a slab in our DFT code, 3 runs (32 to 80 atoms): 43 to 278 s each on 16 vCPUs (Intel Xeon).", "r²SCAN+rVV10 single point of a slab in our DFT code, 3 runs (32 to 80 atoms): 21 to 210 s each on 16 vCPUs (AMD EPYC, Intel Xeon)."]}